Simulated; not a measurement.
{"series": "Adsorption of compounds of S on Si(100)-(2×1), with one H on each dimer atom", "what_changes": "the ligands", "about": "These values are gathered from the members' own records, and the series may have further members that aren't given here. A pair of members is compared in the methods that have both. The methods disagree on it if two put it in opposite orders, each by more than any stated margin, and it's otherwise too close to tell if one is within that margin. Signs are counted likewise. A percentage is null where the mean size is within the margin. Agreement between methods doesn't show that they're right.", "quantities": [{"quantity": "adsorption energy, in eV", "methods_and_checks": ["Plane-wave PAW DFT, with one adsorbate in a periodic slab's cell. A learned potential proposed the poses, r²SCAN+rVV10 relaxed the best, and the other functionals took its lowest structure, which they relaxed again on metals and left as it was elsewhere, so another form may be lower in them. Each value is for the lowest structure found in which the adsorbate stays whole, counted from the clean slab and the free adsorbate, and is negative for binding. A member that reacted in every start, or in effect in its lowest structure, is missing. Reactions weren't searched for and no barrier was calculated, so a member with no remark on a lower product may be only metastable too. Members can also differ in their cell, as each one's coverage shows, and unlike surfaces in their slab's thickness and in how fully they're ended."], "members": [{"member": "SOCl2", "note": "0.8 per nm²; no bond to the surface; the search also met a lower product of a reaction, at -1.83 eV in r²SCAN+rVV10; its class is unchecked against measurements", "r²SCAN+rVV10": -0.34, "rev-vdW-DF2": -0.32, "RPBE-D3": -0.3, "HSE06-D3": -0.43, "ωB97M-V": -0.4}, {"member": "SF4", "note": "0.8 per nm²; no bond to the surface; the search also met a lower product of a reaction, at -2.56 eV in r²SCAN+rVV10; its class is unchecked against measurements", "r²SCAN+rVV10": -0.29, "rev-vdW-DF2": -0.25, "RPBE-D3": -0.2, "HSE06-D3": -0.28, "ωB97M-V": -0.3}, {"member": "SF6", "note": "0.8 per nm²; no bond to the surface; the search also met a lower product of a reaction, at -3.63 eV in r²SCAN+rVV10; its class is unchecked against measurements", "r²SCAN+rVV10": -0.23, "rev-vdW-DF2": -0.19, "RPBE-D3": -0.17, "HSE06-D3": -0.23, "ωB97M-V": -0.25}], "agreement": {"margin": 0.05, "all methods": {"on_each_member's_sign": {"agree": 3, "disagree": 0}, "on_each_pair's_order": {"agree": 1, "disagree": 0, "too_close_to_tell": 2}}, "rev-vdW-DF2 against r²SCAN+rVV10": {"on_each_member's_sign": {"agree": 3, "disagree": 0}, "on_each_pair's_order": {"agree": 2, "disagree": 0, "too_close_to_tell": 1}, "mean_difference": 0.0333, "mean_absolute_difference_as_percent_of_the_mean_size": 11.6, "mean_absolute_difference_in_changes_between_members_as_percent_of_their_mean_size": 18.2}, "RPBE-D3 against r²SCAN+rVV10": {"on_each_member's_sign": {"agree": 3, "disagree": 0}, "on_each_pair's_order": {"agree": 1, "disagree": 0, "too_close_to_tell": 2}, "mean_difference": 0.0633, "mean_absolute_difference_as_percent_of_the_mean_size": 22.1, "mean_absolute_difference_in_changes_between_members_as_percent_of_their_mean_size": 45.5}, "HSE06-D3 against r²SCAN+rVV10": {"on_each_member's_sign": {"agree": 3, "disagree": 0}, "on_each_pair's_order": {"agree": 1, "disagree": 0, "too_close_to_tell": 2}, "mean_difference": -0.0267, "mean_absolute_difference_as_percent_of_the_mean_size": 11.6, "mean_absolute_difference_in_changes_between_members_as_percent_of_their_mean_size": 90.9}, "ωB97M-V against r²SCAN+rVV10": {"on_each_member's_sign": {"agree": 3, "disagree": 0}, "on_each_pair's_order": {"agree": 1, "disagree": 0, "too_close_to_tell": 2}, "mean_difference": -0.03, "mean_absolute_difference_as_percent_of_the_mean_size": 10.5, "mean_absolute_difference_in_changes_between_members_as_percent_of_their_mean_size": 45.5}}}]}